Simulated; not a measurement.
{"formula": "MnCmOTe2", "space_group": "C2/m", "property": "Bader charges", "method": {"name": "r²SCAN, with Bader's analysis of the density", "program": "our DFT code", "known_error": "In our tests on over 100 crystals, our DFT code's and VASP's mean charges of an element differed by 0.01 e in the median, and by about 0.3 e at most, in perchlorates, where our DFT code's match a calculation with all the electrons."}, "notes": ["Sites are numbered by element in the order of the structure's list, and are given only where an element's atoms differ by 0.05 e or more.", "A Bader charge is not an oxidation state: in a salt it's usually smaller, and in an alloy it also counts how the atoms share the space.", "Our own script averages the atoms' charges, and gives any maximum of the density on a bond between two like atoms of a non-metal or metalloid to those atoms.", "Electrons between the atoms, as in an electride, count as an atom's unless the density has a maximum there.", "The values leave out spin–orbit coupling.", "The remaining notes are on the crystal's structure and ground state.", "Nearly all the compounds of Cm from which the hull is built are copies of like elements' compounds, so a missing competing phase is likelier than usual.", "r²SCAN can give a metal moments that are too large, or that the real one lacks, and can choose the wrong order."], "caution": "The crystal's structure or ground state is in some doubt; see the notes after the results.", "structure": {"cell": {"a": 12.056, "b": 3.984, "c": 9.545, "beta": 94.25}, "sites": [["Mn", "2a", 0, 0, 0], ["Mn", "2d", 0, 0.5, 0.5], ["Cm", "4i", 0.2198, 0, 0.343], ["O", "4i", 0.3277, 0, 0.5519], ["Te", "4i", 0.0561, 0, 0.7065], ["Te", "4i", 0.3517, 0, 0.943]], "relaxed_in": "r²SCAN", "starting_structure": "a guess, made by putting other elements into another crystal's structure, with its cell estimated from like compounds, by learned potentials and a fit to DFT's volumes"}, "values": {"mean_charges_e": {"Mn": 1.06, "Cm": 1.92, "O": -1.35, "Te": -0.81}, "charges_of_unlike_sites_e": {"Mn1": 0.92, "Mn2": 1.2, "Te1": -0.95, "Te2": -0.68}, "mean_basin_volumes_Å3": {"Mn": 12.3, "Cm": 19.5, "O": 12.7, "Te": 34.9}}, "ground_state": {"method": "r²SCAN", "program": "our DFT code", "energy_above_hull_meV_per_atom": 93, "magnetic_order": "ferrimagnetic", "kind_of_order_is_decided_in_this_method": false}, "notes_on_the_results": {"notes": ["The remaining notes are on the crystal's structure and ground state.", "The magnetic order is undecided, since the lowest states are too close to rank with confidence.", "In its magnetic order, a distortion shifts atoms by up to 0.02 Å, which is averaged out in the structure that is given."]}, "run_times": {"this_property": ["Our DFT code, r²SCAN single point with Bader charges (10 atoms, 432 k-points, spin-polarised): 2.0 min on 16 vCPUs (Intel Xeon)."]}}